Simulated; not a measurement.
{"series": "Clusters of 2 atoms on bare TaC(100)", "what_changes": "the metal", "about": "These values are gathered from the members' own records, and the series may have further members that aren't given here. A pair of members is compared in the methods that have both. The methods disagree on it if two put it in opposite orders, each by more than any stated margin, and it's otherwise too close to tell if one is within that margin. Signs are counted likewise. A percentage is null where the mean size is within the margin. Agreement between methods doesn't show that they're right.", "quantities": [{"quantity": "heaped less flat, for the whole cluster (positive if flat is lower), in eV", "methods_and_checks": ["Slab DFT in our DFT code, on the lowest flat and heaped clusters that a search with learned potentials and DFT found. Each semilocal method relaxed those, and any hybrid's or VASP's values are single points. A positive binding is a gain. One that breaks or much stretches a bond of the slab counts as reacted, and is used only where no other was found, or where most clusters react. A cluster is heaped if an atom sits on top of others, or stands over 1.2 Å above one and clearly further from the slab, so an upright one counts. Any other is called flat, and can be tilted, puckered or even three-dimensional. Either may be a saddle. This method missed our own marks against measurements. In r²SCAN+rVV10, dimers' binding on metals had a median error of 47% (0.09 eV; always guessing the measured median gives 34%), too strong in 6 of 14, with the right sign in 10 of 11 changes over 0.1 eV. Lone atoms' binding, nearly all on metals, had a median error of 26% (0.53 eV; always guessing the measured median gives 15%), too strong in 21 of 26, with the right sign in 48 of 62 changes over 0.1 eV. Whether the flat cluster of six is the lower gave the observed wetting in 50 of 59 pairs, and wrongly said 'wets' in 9 and 'does not wet' in 0, while guessing that metals alone are wetted gets 50. No nitride, silica or passivated face was among these. The search can miss a form's lowest cluster, and the slab, its mesh or a sheet's cell can be too small. A search of twice the effort from another seed, on 25 random pairs whose surface mostly stays intact, ended over 0.1 eV lower for 8 of 129 structures and as much higher for 1 (by at most 1.2 eV, or 11% of that one's binding against free atoms). It found 6 forms that the first hadn't, and missed 3. With a denser mesh (and a metal one layer thicker) or a wider sheet, the binding per atom of 12 clusters of four against free atoms moved by at most 0.09 eV (2%). Heaped less flat moved by at most 0.11 eV (10% of its mean size), but for one case whose new search missed the lowest heap, by 2.0 eV."], "members": [{"member": "Ag", "r²SCAN+rVV10": 0.63, "RPBE": 0.2, "PBEsol": 0.57}, {"member": "Au", "r²SCAN+rVV10": 0.66, "RPBE": 0.32, "PBEsol": 0.43}, {"member": "Ir", "r²SCAN+rVV10": 2.73, "RPBE": 2.18, "PBEsol": 3.13}, {"member": "Pt", "note": "Its own record lists doubts.", "r²SCAN+rVV10": 1.85, "RPBE": 1.17, "PBEsol": 1.96}, {"member": "Re", "r²SCAN+rVV10": 3.27, "RPBE": 2.91, "PBEsol": 3.7}, {"member": "Ru", "r²SCAN+rVV10": 3.44, "RPBE": 3.06, "PBEsol": 3.81}, {"member": "Sb", "r²SCAN+rVV10": 1.56, "RPBE": 1.14}, {"member": "Zn", "r²SCAN+rVV10": 1.09, "RPBE": 0.27, "PBEsol": 1.0}], "agreement": {"margin": 0.05, "all methods": {"on_each_member's_sign": {"agree": 8, "disagree": 0}, "on_each_pair's_order": {"agree": 25, "disagree": 1, "too_close_to_tell": 2}}, "RPBE against r²SCAN+rVV10": {"on_each_member's_sign": {"agree": 8, "disagree": 0}, "on_each_pair's_order": {"agree": 25, "disagree": 0, "too_close_to_tell": 3}, "mean_difference": -0.497, "mean_absolute_difference_as_percent_of_the_mean_size": 26.1, "mean_absolute_difference_in_changes_between_members_as_percent_of_their_mean_size": 14.4}, "PBEsol against r²SCAN+rVV10": {"on_each_member's_sign": {"agree": 7, "disagree": 0}, "on_each_pair's_order": {"agree": 20, "disagree": 0, "too_close_to_tell": 1}, "mean_difference": 0.133, "mean_absolute_difference_as_percent_of_the_mean_size": 12.4, "mean_absolute_difference_in_changes_between_members_as_percent_of_their_mean_size": 22.2}}}, {"quantity": "binding per atom, against lone adatoms, in eV", "methods_and_checks": ["Slab DFT in our DFT code, on the lowest flat and heaped clusters that a search with learned potentials and DFT found. Each semilocal method relaxed those, and any hybrid's or VASP's values are single points. A positive binding is a gain. One that breaks or much stretches a bond of the slab counts as reacted, and is used only where no other was found, or where most clusters react. A cluster is heaped if an atom sits on top of others, or stands over 1.2 Å above one and clearly further from the slab, so an upright one counts. Any other is called flat, and can be tilted, puckered or even three-dimensional. Either may be a saddle. This method missed our own marks against measurements. In r²SCAN+rVV10, dimers' binding on metals had a median error of 47% (0.09 eV; always guessing the measured median gives 34%), too strong in 6 of 14, with the right sign in 10 of 11 changes over 0.1 eV. Lone atoms' binding, nearly all on metals, had a median error of 26% (0.53 eV; always guessing the measured median gives 15%), too strong in 21 of 26, with the right sign in 48 of 62 changes over 0.1 eV. Whether the flat cluster of six is the lower gave the observed wetting in 50 of 59 pairs, and wrongly said 'wets' in 9 and 'does not wet' in 0, while guessing that metals alone are wetted gets 50. No nitride, silica or passivated face was among these. The search can miss a form's lowest cluster, and the slab, its mesh or a sheet's cell can be too small. A search of twice the effort from another seed, on 25 random pairs whose surface mostly stays intact, ended over 0.1 eV lower for 8 of 129 structures and as much higher for 1 (by at most 1.2 eV, or 11% of that one's binding against free atoms). It found 6 forms that the first hadn't, and missed 3. With a denser mesh (and a metal one layer thicker) or a wider sheet, the binding per atom of 12 clusters of four against free atoms moved by at most 0.09 eV (2%). Heaped less flat moved by at most 0.11 eV (10% of its mean size), but for one case whose new search missed the lowest heap, by 2.0 eV."], "members": [{"member": "Ag", "r²SCAN+rVV10": 0.26, "RPBE": 0.13, "PBEsol": 0.27}, {"member": "Al", "r²SCAN+rVV10": 0.26, "RPBE": 0.27, "PBEsol": 0.27}, {"member": "Au", "r²SCAN+rVV10": 0.1, "RPBE": 0.04, "PBEsol": 0.1}, {"member": "Bi", "r²SCAN+rVV10": -0.16, "RPBE": -0.15, "PBEsol": -0.12}, {"member": "Co", "r²SCAN+rVV10": 0.62, "RPBE": 0.58}, {"member": "Cu", "r²SCAN+rVV10": 0.57, "RPBE": 0.43, "PBEsol": 0.53}, {"member": "Fe", "r²SCAN+rVV10": 0.35, "RPBE": 0.46}, {"member": "In", "r²SCAN+rVV10": 0.27, "RPBE": 0.24, "PBEsol": 0.26}, {"member": "Ir", "r²SCAN+rVV10": 0.55, "RPBE": 0.42, "PBEsol": 0.56}, {"member": "Mg", "r²SCAN+rVV10": 0.36, "RPBE": 0.32, "PBEsol": 0.32}, {"member": "Mn", "r²SCAN+rVV10": 0.44, "RPBE": 0.47, "PBEsol": 0.56}, {"member": "Mo", "r²SCAN+rVV10": 0.89, "RPBE": 0.98, "PBEsol": 1.14}, {"member": "Nb", "note": "Its own record lists doubts.", "r²SCAN+rVV10": 0.92, "RPBE": 0.99, "PBEsol": 1.13}, {"member": "Ni", "r²SCAN+rVV10": 0.55, "RPBE": 0.46}, {"member": "Pd", "note": "Its own record lists doubts.", "r²SCAN+rVV10": 0.29, "RPBE": 0.21, "PBEsol": 0.31}, {"member": "Pt", "note": "Its own record lists doubts.", "r²SCAN+rVV10": 0.35, "RPBE": 0.25, "PBEsol": 0.38}, {"member": "Re", "r²SCAN+rVV10": 1.01, "RPBE": 0.99, "PBEsol": 1.09}, {"member": "Rh", "r²SCAN+rVV10": 0.31, "RPBE": 0.23, "PBEsol": 0.33}, {"member": "Ru", "r²SCAN+rVV10": 0.51, "RPBE": 0.4, "PBEsol": 0.5}, {"member": "Sb", "r²SCAN+rVV10": -0.54, "RPBE": -0.4}, {"member": "Sn", "note": "Its own record lists doubts.", "r²SCAN+rVV10": 0.04, "RPBE": 0.07, "PBEsol": 0.08}, {"member": "Ta", "note": "Its own record lists doubts.", "r²SCAN+rVV10": 0.93, "RPBE": 0.97, "PBEsol": 1.09}, {"member": "Ti", "r²SCAN+rVV10": 0.44, "RPBE": 0.5, "PBEsol": 0.56}, {"member": "W", "r²SCAN+rVV10": 1.18, "RPBE": 1.18, "PBEsol": 1.3}, {"member": "Zn", "r²SCAN+rVV10": 0.33, "RPBE": 0.18, "PBEsol": 0.3}], "agreement": {"margin": 0.04, "RPBE against r²SCAN+rVV10": {"on_each_member's_sign": {"agree": 23, "disagree": 0, "too_close_to_tell": 2}, "on_each_pair's_order": {"agree": 248, "disagree": 8, "too_close_to_tell": 44}, "mean_difference": -0.0244, "mean_absolute_difference_as_percent_of_the_mean_size": 14.6, "mean_absolute_difference_in_changes_between_members_as_percent_of_their_mean_size": 23.3}, "PBEsol against r²SCAN+rVV10": {"on_each_member's_sign": {"agree": 20, "disagree": 0, "too_close_to_tell": 1}, "on_each_pair's_order": {"agree": 174, "disagree": 3, "too_close_to_tell": 33}, "mean_difference": 0.0529, "mean_absolute_difference_as_percent_of_the_mean_size": 13.5, "mean_absolute_difference_in_changes_between_members_as_percent_of_their_mean_size": 23.1}}}, {"quantity": "energy per atom over the bulk metal, in eV", "methods_and_checks": ["Slab DFT in our DFT code, on the lowest flat and heaped clusters that a search with learned potentials and DFT found. Each semilocal method relaxed those, and any hybrid's or VASP's values are single points. A positive binding is a gain. One that breaks or much stretches a bond of the slab counts as reacted, and is used only where no other was found, or where most clusters react. A cluster is heaped if an atom sits on top of others, or stands over 1.2 Å above one and clearly further from the slab, so an upright one counts. Any other is called flat, and can be tilted, puckered or even three-dimensional. Either may be a saddle. This method missed our own marks against measurements. In r²SCAN+rVV10, dimers' binding on metals had a median error of 47% (0.09 eV; always guessing the measured median gives 34%), too strong in 6 of 14, with the right sign in 10 of 11 changes over 0.1 eV. Lone atoms' binding, nearly all on metals, had a median error of 26% (0.53 eV; always guessing the measured median gives 15%), too strong in 21 of 26, with the right sign in 48 of 62 changes over 0.1 eV. Whether the flat cluster of six is the lower gave the observed wetting in 50 of 59 pairs, and wrongly said 'wets' in 9 and 'does not wet' in 0, while guessing that metals alone are wetted gets 50. No nitride, silica or passivated face was among these. The search can miss a form's lowest cluster, and the slab, its mesh or a sheet's cell can be too small. A search of twice the effort from another seed, on 25 random pairs whose surface mostly stays intact, ended over 0.1 eV lower for 8 of 129 structures and as much higher for 1 (by at most 1.2 eV, or 11% of that one's binding against free atoms). It found 6 forms that the first hadn't, and missed 3. With a denser mesh (and a metal one layer thicker) or a wider sheet, the binding per atom of 12 clusters of four against free atoms moved by at most 0.09 eV (2%). Heaped less flat moved by at most 0.11 eV (10% of its mean size), but for one case whose new search missed the lowest heap, by 2.0 eV."], "members": [{"member": "Ag", "r²SCAN+rVV10": 1.09, "RPBE": 0.72, "PBEsol": 1.0}, {"member": "Al", "r²SCAN+rVV10": 0.12, "RPBE": 0.24, "PBEsol": 0.16}, {"member": "Au", "r²SCAN+rVV10": 0.8, "RPBE": 0.35, "PBEsol": 0.81}, {"member": "Co", "r²SCAN+rVV10": 1.29, "RPBE": 1.11}, {"member": "Cu", "r²SCAN+rVV10": 1.02, "RPBE": 0.85, "PBEsol": 0.93}, {"member": "Fe", "r²SCAN+rVV10": 1.34, "RPBE": 1.2}, {"member": "Ir", "r²SCAN+rVV10": 1.35, "RPBE": 1.11, "PBEsol": 1.36}, {"member": "Mg", "r²SCAN+rVV10": 0.18, "RPBE": 0.36, "PBEsol": 0.18}, {"member": "Mo", "r²SCAN+rVV10": 2.09, "RPBE": 1.87, "PBEsol": 1.99}, {"member": "Nb", "note": "Its own record lists doubts.", "r²SCAN+rVV10": 1.51, "RPBE": 1.43, "PBEsol": 1.49}, {"member": "Ni", "r²SCAN+rVV10": 0.9, "RPBE": 0.68}, {"member": "Pd", "note": "Its own record lists doubts.", "r²SCAN+rVV10": 0.52, "RPBE": 0.25, "PBEsol": 0.42}, {"member": "Pt", "note": "Its own record lists doubts.", "r²SCAN+rVV10": 0.69, "RPBE": 0.43, "PBEsol": 0.64}, {"member": "Re", "r²SCAN+rVV10": 2.63, "RPBE": 2.43, "PBEsol": 2.63}, {"member": "Rh", "r²SCAN+rVV10": 0.75, "RPBE": 0.53, "PBEsol": 0.75}, {"member": "Ru", "r²SCAN+rVV10": 1.55, "RPBE": 1.35, "PBEsol": 1.61}, {"member": "Ta", "note": "Its own record lists doubts.", "r²SCAN+rVV10": 2.14, "RPBE": 2.02, "PBEsol": 2.06}, {"member": "Ti", "r²SCAN+rVV10": 0.87, "RPBE": 0.96, "PBEsol": 0.94}, {"member": "W", "r²SCAN+rVV10": 2.89, "RPBE": 2.6, "PBEsol": 2.71}, {"member": "Zn", "r²SCAN+rVV10": 0.66, "RPBE": 0.47, "PBEsol": 0.62}], "agreement": {"margin": 0.04, "RPBE against r²SCAN+rVV10": {"on_each_member's_sign": {"agree": 20, "disagree": 0}, "on_each_pair's_order": {"agree": 175, "disagree": 7, "too_close_to_tell": 8}, "mean_difference": -0.171, "mean_absolute_difference_as_percent_of_the_mean_size": 17.3, "mean_absolute_difference_in_changes_between_members_as_percent_of_their_mean_size": 19.6}, "PBEsol against r²SCAN+rVV10": {"on_each_member's_sign": {"agree": 17, "disagree": 0}, "on_each_pair's_order": {"agree": 132, "disagree": 0, "too_close_to_tell": 4}, "mean_difference": -0.0329, "mean_absolute_difference_as_percent_of_the_mean_size": 4.5, "mean_absolute_difference_in_changes_between_members_as_percent_of_their_mean_size": 8.3}}}]}